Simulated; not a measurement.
{"subject": "Diffusion of Sb in place of Si, with one Si vacancy, along the Σ5 (310)[001] symmetric tilt boundary of CoSi2 (fluorite)", "series": ["Vacancies, alone or with a guest, diffusing along the Σ5 (310)[001] symmetric tilt boundary of CoSi2 (fluorite), in which the moving element changes", "Diffusion of Sb in place of Si, with one Si vacancy, along grain boundaries of CoSi2 (fluorite), in which the boundary changes"], "method": "Plane-wave PAW r²SCAN in our DFT code, at a cutoff of 510 eV, with no spin–orbit coupling, zero-point energy, tunnelling or entropy. The periodic cell has 174 sites and one defect, 8.4 Å from its images. Its size is fixed, as are the atoms at its second boundary, 12.4 Å away. The perfect crystal's cell has 96 sites, and meshes that are about as dense. A learned potential proposed the defect's forms and the hops between them, some of several atoms at once, within about 4.5 Å of the boundary. An optimiser of ours then relaxed on r²SCAN's forces the forms that might be lowest, and the forms and saddles of the lowest routes, aiming at 0.03 eV/Å, on 4 k-points and with a Gaussian smearing of 0.25 eV. Those runs had no spin. It passed by those of the host's hops that the potential, corrected by the case's DFT results, put about 0.3 eV or more under their route's top. Hops in which atoms pass from site to site in a ring round the cell, or that take an antisite about half its width from the rest of the defect, were left out. Each relaxed hop was traced from end to end, in steps that move no atom by more than about 1 Å, so a short one may have no points but its ends and its top. No frequencies were calculated. Each energy is a single point on 26 k-points, with a search for lower electronic states, extrapolated from a smearing of 0.15 eV. There the program solves a few k-points and interpolates to the rest, and the search's trials take a coarser mesh. The other methods are such single points on r²SCAN's deciding structures, on 26 k-points, scaled to their own volume of CoSi2: PBEsol (390 eV, lengths × 0.9993) and RPBE (390 eV, lengths × 1.0144). Lengths, charges and moments are r²SCAN's. A route is a chain of hops that carries Sb on without end, at least partly along the named direction, and its migration barrier is its highest point over that defect's lowest form. A guest and its vacancy or extra atom travel together, within about half the cell's width, so routes on which they part are left out. Of the host's atoms only Si was sent from site to site, so forms and routes with antisites weren't sought, though any that turned up count. They could raise or lower the barrier. Each migration barrier counts from the lowest state in its own cell, so where the boundary binds the mover it can have a higher one than the crystal and still carry more.", "known_errors": "In random cases without a gap, a second search, twice as hard and on another potential, changed the easiest direction's value by 0.03 eV on average (2% of the mean value), and by over 0.1 eV in 4 of 32, and the other direction's by 0.02 eV on average (1% of the mean value), and by over 0.1 eV in 3 of 32. In tests, mostly of metals' grain boundaries, a new search in a cell of about twice the area changed the easiest direction's value by 0.15 eV on average (8% of the mean value), and by over 0.1 eV in 7 of 12, and the other direction's by 0.13 eV on average (6% of the mean value), and by over 0.1 eV in 3 of 11. One ordered boundary or interface at 0 K isn't a real one, which is more disordered and has many routes. ", "lab_check": "Too few measurements could be compared to pass or fail our migration barriers in conducting compounds. The mean error of r²SCAN was 1.56 eV for 3 loosely measured activation energies of guests in films of TiN (205% of their size, with all of ours too high). Such measurements disagree widely, and a film may have open gaps between its grains.", "clean_boundary": {"method": "r²SCAN", "crystal": "fluorite", "sigma": 5, "disorientation_deg": 36.87, "energy_J_m2": 1.29, "excess_volume_A": 0.22, "roomiest_hole_radius_A": 2.49, "roomiest_hole_radius_in_the_bulk_A": 2.3, "repeat_in_coincidence_cells": 2, "found_by": "A search of 6,984 trials on interatomic potentials, ranked by the learned PET-MAD, varied the grains' slide, the boundary's number of atoms and its repeat, at the crystal's composition. r²SCAN relaxed the lowest candidates, and this is the lowest of those that ended soundly, or the simplest that ties with it. Another form lies within 3% of its energy."}, "doubts": ["At the boundary a lone Si vacancy's lowest form has antisites in r²SCAN. Those weren't sought systematically beside the guest, so the pair may be only metastable, and its values don't compare with that vacancy's."], "in_the_perfect_crystal": [{"defect": "Sb in place of Si, with one Si vacancy", "searched": {"PET-MAD": {"starts": 105, "forms": 17, "paths": 30}, "r²SCAN": {"forms": 7, "paths": 5}}, "forms": [{"form": "A", "Sb": {"neighbours_A": {"Co": [2.38, 2.39, 2.44, 2.44], "Si": [2.75, 2.75, 2.75, 2.75, 2.83]}, "next_atom_beyond_those_A": 3.71, "Voronoi_volume_A3": 16.2, "from_the_nearest_Si_site_A": 0.13, "Bader_charge_e": 0.3}, "emptiest_Si_site_before_it_was_emptied": {"neighbours_A": {"Co": [2.3, 2.3, 2.3, 2.3], "Si": [2.66, 2.66, 2.66, 2.66, 2.66, 2.66]}, "next_atom_beyond_those_A": 3.76, "Voronoi_volume_A3": 13.5}, "nearest_atom_to_that_site_now_A": 2.14, "Sb_to_that_A": 2.53, "over_the_lowest_form_eV": {"r²SCAN": 0.0}}, {"form": "B", "Sb": {"neighbours_A": {"Co": [2.42, 2.53, 2.54], "Si": [2.65, 2.65, 2.89, 2.89, 3.05]}, "next_atom_beyond_those_A": 3.39, "Voronoi_volume_A3": 18.7, "from_the_nearest_Si_site_A": 0.43, "Bader_charge_e": 0.18}, "emptiest_Si_site_before_it_was_emptied": {"neighbours_A": {"Co": [2.3, 2.3, 2.3, 2.3], "Si": [2.66, 2.66, 2.66, 2.66, 2.66, 2.66]}, "next_atom_beyond_those_A": 3.76, "Voronoi_volume_A3": 13.5}, "nearest_atom_to_that_site_now_A": 2.18, "Sb_to_that_A": 2.32, "host_atoms_well_off_their_sites": 1, "over_the_lowest_form_eV": {"r²SCAN": 0.03}}, {"form": "C", "Sb": {"neighbours_A": {"Co": [2.42, 2.55, 2.57], "Si": [2.64, 2.67, 2.91, 2.91, 3.05]}, "next_atom_beyond_those_A": 3.39, "Voronoi_volume_A3": 19.1, "from_the_nearest_Si_site_A": 0.47, "Bader_charge_e": 0.16}, "emptiest_Si_site_before_it_was_emptied": {"neighbours_A": {"Co": [2.3, 2.3, 2.3, 2.3], "Si": [2.66, 2.66, 2.66, 2.66, 2.66, 2.66]}, "next_atom_beyond_those_A": 3.76, "Voronoi_volume_A3": 13.5}, "nearest_atom_to_that_site_now_A": 2.15, "Sb_to_that_A": 2.28, "host_atoms_well_off_their_sites": 1, "over_the_lowest_form_eV": {"r²SCAN": 0.4}}, {"form": "D", "Sb": {"neighbours_A": {"Co": [2.47, 2.47, 2.48], "Si": [2.64, 2.65, 2.65, 2.91, 2.91, 2.92]}, "next_atom_beyond_those_A": 3.48, "Voronoi_volume_A3": 17.4, "from_the_nearest_Si_site_A": 0.34, "Bader_charge_e": 0.1}, "emptiest_Si_site_before_it_was_emptied": {"neighbours_A": {"Co": [2.3, 2.3, 2.3, 2.3], "Si": [2.66, 2.66, 2.66, 2.66, 2.66, 2.66]}, "next_atom_beyond_those_A": 3.76, "Voronoi_volume_A3": 13.5}, "nearest_atom_to_that_site_now_A": 2.15, "Sb_to_that_A": 3.48, "host_atoms_well_off_their_sites": 1, "over_the_lowest_form_eV": {"r²SCAN": 0.51}}], "main_hops": [{"hop": 1, "between_forms": ["A", "A"], "atoms_that_move_A": [["Sb", 2.4]], "Sb_at_the_top": {"neighbours_A": {"Co": [2.3, 2.31]}, "next_atom_beyond_those_A": 2.96, "Voronoi_volume_A3": 17.6, "Bader_charge_e": 0.41}, "top_over_its_two_ends_eV": {"r²SCAN": [1.47, 1.47]}, "top_over_the_lowest_form_eV": {"r²SCAN": 1.47}}, {"hop": 2, "between_forms": ["D", "C"], "atoms_that_move_A": [["Si", 2.77]], "Si_at_the_top": {"neighbours_A": {"Co": [2.21, 2.8, 2.84], "Si": [2.47, 2.5], "Sb": [2.67]}, "next_atom_beyond_those_A": 3.01, "Voronoi_volume_A3": 16.9, "Bader_charge_e": 0.27}, "top_over_its_two_ends_eV": {"r²SCAN": [1.11, 1.22]}, "top_over_the_lowest_form_eV": {"r²SCAN": 1.62}}], "lowest_route_in_any_direction": {"hops_in_a_repeat": 20, "repeat_A": 3.76, "highest_hop": 2, "migration_barrier_eV": {"r²SCAN": 1.62, "PBEsol": 1.43, "RPBE": 1.36}}}], "at_the_boundary": [{"defect": "Sb in place of Si, with one Si vacancy", "searched": {"PET-MAD": {"starts": 694, "forms": 432, "paths": 657}, "r²SCAN": {"forms": 64, "paths": 35, "further_tops_looked_at": 40}}, "forms": [{"form": "A", "Sb": {"height_A": 0.11, "neighbours_A": {"Co": [2.48, 2.54, 2.56, 2.56, 2.61], "Si": [2.73, 2.76, 2.76, 2.97]}, "next_atom_beyond_those_A": 3.25, "Voronoi_volume_A3": 16.8, "from_the_nearest_Si_site_A": 0.24, "Bader_charge_e": 0.16}, "emptiest_Si_site_before_it_was_emptied": {"height_A": 0.02, "neighbours_A": {"Co": [2.24, 2.26, 2.27], "Si": [2.42, 2.46, 2.46, 2.66]}, "next_atom_beyond_those_A": 2.93, "Voronoi_volume_A3": 13.5}, "nearest_atom_to_that_site_now_A": 2.18, "Sb_to_that_A": 2.44, "over_the_lowest_form_eV": {"r²SCAN": 0.0}}, {"form": "B", "Sb": {"height_A": 1.72, "neighbours_A": {"Co": [2.46, 2.47, 2.48], "Si": [2.55, 2.68, 2.8, 2.85, 2.93, 2.94]}, "next_atom_beyond_those_A": 3.49, "Voronoi_volume_A3": 17.4, "from_the_nearest_Si_site_A": 0.26, "Bader_charge_e": 0.17}, "emptiest_Si_site_before_it_was_emptied": {"height_A": 0.02, "neighbours_A": {"Co": [2.24, 2.26, 2.27], "Si": [2.42, 2.46, 2.46, 2.66]}, "next_atom_beyond_those_A": 2.93, "Voronoi_volume_A3": 13.5}, "nearest_atom_to_that_site_now_A": 2.11, "Sb_to_that_A": 2.98, "over_the_lowest_form_eV": {"r²SCAN": 0.59}}, {"form": "C", "Sb": {"height_A": 1.83, "neighbours_A": {"Co": [2.43, 2.45, 2.51], "Si": [2.6, 2.79, 2.84, 2.86]}, "next_atom_beyond_those_A": 3.07, "Voronoi_volume_A3": 17.9, "from_the_nearest_Si_site_A": 0.25, "Bader_charge_e": 0.23}, "emptiest_Si_site_before_it_was_emptied": {"height_A": 1.98, "neighbours_A": {"Co": [2.29, 2.31, 2.38, 2.5], "Si": [2.46, 2.59, 2.6, 2.61, 2.64, 2.69]}, "next_atom_beyond_those_A": 3.67, "Voronoi_volume_A3": 13.4}, "nearest_atom_to_that_site_now_A": 1.76, "Sb_to_that_A": 2.41, "host_atoms_well_off_their_sites": 1, "over_the_lowest_form_eV": {"r²SCAN": 1.37}}, {"form": "D", "Sb": {"height_A": 1.16, "neighbours_A": {"Co": [2.5, 2.5, 2.55, 2.61], "Si": [2.67, 2.75, 2.76, 2.86, 2.98]}, "next_atom_beyond_those_A": 3.3, "Voronoi_volume_A3": 17.3, "from_the_nearest_Si_site_A": 0.34, "Bader_charge_e": 0.31}, "emptiest_Si_site_before_it_was_emptied": {"height_A": 1.17, "neighbours_A": {"Co": [2.21, 2.3, 2.38], "Si": [2.41, 2.56, 2.59, 2.6, 2.67, 2.79]}, "next_atom_beyond_those_A": 3.48, "Voronoi_volume_A3": 13.8}, "nearest_atom_to_that_site_now_A": 2.24, "Sb_to_that_A": 2.25, "over_the_lowest_form_eV": {"r²SCAN": 1.63}}, {"form": "E", "Sb": {"height_A": 0.47, "neighbours_A": {"Co": [2.37, 2.38, 2.52], "Si": [2.76, 2.81, 2.93]}, "next_atom_beyond_those_A": 2.98, "Voronoi_volume_A3": 18.2, "from_the_nearest_Si_site_A": 0.52, "Bader_charge_e": 0.35, "moment_muB": -0.01}, "emptiest_Si_site_before_it_was_emptied": {"height_A": 1.98, "neighbours_A": {"Co": [2.29, 2.31, 2.38, 2.5], "Si": [2.46, 2.59, 2.6, 2.61, 2.64, 2.69]}, "next_atom_beyond_those_A": 3.67, "Voronoi_volume_A3": 13.4}, "nearest_atom_to_that_site_now_A": 1.96, "Sb_to_that_A": 1.96, "over_the_lowest_form_eV": {"r²SCAN": 1.67}}, {"form": "F", "Sb": {"height_A": 1.92, "neighbours_A": {"Co": [2.39, 2.48, 2.54, 2.57], "Si": [2.56, 2.69, 2.78, 2.83, 2.87]}, "next_atom_beyond_those_A": 3.56, "Voronoi_volume_A3": 17.0, "from_the_nearest_Si_site_A": 0.23, "Bader_charge_e": 0.2}, "emptiest_Si_site_before_it_was_emptied": {"height_A": 1.96, "neighbours_A": {"Co": [2.28, 2.29, 2.34], "Si": [2.44, 2.6, 2.61, 2.66, 2.76, 2.82]}, "next_atom_beyond_those_A": 3.18, "Voronoi_volume_A3": 14.3}, "nearest_atom_to_that_site_now_A": 2.2, "Sb_to_that_A": 2.38, "over_the_lowest_form_eV": {"r²SCAN": 1.79}}, {"form": "G", "Sb": {"height_A": 0.11, "neighbours_A": {"Co": [2.45, 2.47, 2.52], "Si": [2.61, 2.7, 2.72, 2.88, 2.97]}, "next_atom_beyond_those_A": 3.12, "Voronoi_volume_A3": 16.4, "from_the_nearest_Si_site_A": 0.35, "Bader_charge_e": 0.19}, "emptiest_Si_site_before_it_was_emptied": {"height_A": 1.96, "neighbours_A": {"Co": [2.28, 2.29, 2.34], "Si": [2.44, 2.6, 2.61, 2.66, 2.76, 2.82]}, "next_atom_beyond_those_A": 3.18, "Voronoi_volume_A3": 14.3}, "nearest_atom_to_that_site_now_A": 2.18, "Sb_to_that_A": 2.94, "over_the_lowest_form_eV": {"r²SCAN": 2.0}}, {"form": "H", "Sb": {"height_A": 0.04, "neighbours_A": {"Co": [2.38, 2.43, 2.47], "Si": [2.6, 2.64, 2.66, 2.9, 2.92]}, "next_atom_beyond_those_A": 3.14, "Voronoi_volume_A3": 15.8, "from_the_nearest_Si_site_A": 0.19, "Bader_charge_e": 0.16}, "emptiest_Si_site_before_it_was_emptied": {"height_A": 1.97, "neighbours_A": {"Co": [2.28, 2.29, 2.46, 2.53], "Si": [2.43, 2.59, 2.63, 2.64, 2.69, 2.77]}, "next_atom_beyond_those_A": 3.72, "Voronoi_volume_A3": 13.7}, "nearest_atom_to_that_site_now_A": 2.12, "Sb_to_that_A": 4.15, "over_the_lowest_form_eV": {"r²SCAN": 2.42}}, {"form": "I", "Sb": {"height_A": 1.11, "neighbours_A": {"Co": [2.39, 2.45, 2.49, 2.57], "Si": [2.64, 2.72, 2.75, 2.75, 2.76, 2.76]}, "next_atom_beyond_those_A": 3.53, "Voronoi_volume_A3": 15.3, "from_the_nearest_Si_site_A": 0.04, "Bader_charge_e": 0.26}, "emptiest_Si_site_before_it_was_emptied": {"height_A": 1.98, "neighbours_A": {"Co": [2.29, 2.31, 2.38, 2.5], "Si": [2.46, 2.59, 2.6, 2.61, 2.64, 2.69]}, "next_atom_beyond_those_A": 3.67, "Voronoi_volume_A3": 13.4}, "nearest_atom_to_that_site_now_A": 1.72, "Sb_to_that_A": 3.89, "host_atoms_well_off_their_sites": 1, "over_the_lowest_form_eV": {"r²SCAN": 2.44}}], "main_hops": [{"hop": 1, "between_forms": ["F", "C"], "atoms_that_move_A": [["Sb", 2.18], ["Si", 1.2]], "Sb_at_the_top": {"height_A": 2.02, "neighbours_A": {"Co": [2.33, 2.42]}, "next_atom_beyond_those_A": 2.68, "Voronoi_volume_A3": 17.7, "Bader_charge_e": 0.28}, "top_over_its_two_ends_eV": {"r²SCAN": [0.78, 1.2]}, "top_over_the_lowest_form_eV": {"r²SCAN": 2.57}}, {"hop": 2, "between_forms": ["B", "G"], "atoms_that_move_A": [["Sb", 2.73]], "Sb_at_the_top": {"height_A": 0.7, "neighbours_A": {"Co": [2.38, 2.74, 2.93], "Si": [2.59, 2.72, 2.73, 2.79, 2.88]}, "next_atom_beyond_those_A": 3.37, "Voronoi_volume_A3": 18.8, "Bader_charge_e": 0.26}, "top": "A saddle that converged only to 0.14 eV/Å.", "top_over_its_two_ends_eV": {"r²SCAN": [2.0, 0.59]}, "top_over_the_lowest_form_eV": {"r²SCAN": 2.59}}, {"hop": 3, "between_forms": ["B", "one that isn't listed"], "atoms_that_move_A": [["Si", 2.59], ["Si", 2.48]], "Si_at_the_top": {"height_A": 0.23, "neighbours_A": {"Si": [2.48, 2.84, 2.87, 3.1, 3.11, 3.12], "Co": [2.52, 2.59, 2.64, 2.65, 2.7, 2.83]}, "next_atom_beyond_those_A": 3.13, "Voronoi_volume_A3": 15.4, "Bader_charge_e": 0.13}, "top_over_the_lowest_form_eV": {"r²SCAN": 2.68}}, {"hop": 4, "between_forms": ["one that isn't listed", "H"], "atoms_that_move_A": [["Si", 2.08]], "Si_at_the_top": {"height_A": 0.85, "neighbours_A": {"Co": [2.14, 2.21]}, "next_atom_beyond_those_A": 2.66, "Voronoi_volume_A3": 17.4, "Bader_charge_e": 0.52, "moment_muB": -0.01}, "top_over_the_lowest_form_eV": {"r²SCAN": 2.71}}, {"hop": 5, "between_forms": ["H", "E"], "atoms_that_move_A": [["Si", 2.44]], "Si_at_the_top": {"height_A": 2.37, "neighbours_A": {"Co": [2.15, 2.18]}, "next_atom_beyond_those_A": 2.63, "Voronoi_volume_A3": 16.6, "Bader_charge_e": 0.58}, "top_over_its_two_ends_eV": {"r²SCAN": [0.4, 1.15]}, "top_over_the_lowest_form_eV": {"r²SCAN": 2.82}}, {"hop": 6, "between_forms": ["I", "D"], "atoms_that_move_A": [["Si", 2.52], ["Si", 0.97]], "Si_at_the_top": {"height_A": 1.28, "neighbours_A": {"Co": [2.07, 2.12]}, "next_atom_beyond_those_A": 2.68, "Voronoi_volume_A3": 17.5, "Bader_charge_e": 0.73}, "top_over_its_two_ends_eV": {"r²SCAN": [0.44, 1.24]}, "top_over_the_lowest_form_eV": {"r²SCAN": 2.88}}], "lowest_route_along_[001]": {"hops_in_a_repeat": 27, "repeat_A": {"[001]": 10.63, "[1-30]": 0.0}, "highest_hop": 5, "migration_barrier_eV": {"r²SCAN": 2.82, "PBEsol": 2.33, "RPBE": 2.27}}, "lowest_route_along_[1-30]": {"hops_in_a_repeat": 23, "repeat_A": {"[001]": 0.0, "[1-30]": 8.4}, "highest_hop": 6, "migration_barrier_eV": {"r²SCAN": 2.88, "PBEsol": 2.41, "RPBE": 2.38}}}], "result": {"in the perfect crystal": {"migration_barrier_eV": {"r²SCAN": 1.62, "PBEsol": 1.43, "RPBE": 1.36}}, "along [001]": {"migration_barrier_eV": {"r²SCAN": 2.82, "PBEsol": 2.33, "RPBE": 2.27}}, "along [1-30]": {"migration_barrier_eV": {"r²SCAN": 2.88, "PBEsol": 2.41, "RPBE": 2.38}}, "segregation_energy_eV_negative_if_bound": {"r²SCAN": -2.44, "PBEsol": -2.14, "RPBE": -2.02}, "easiest_top_over_the_lowest_state_in_the_perfect_crystal_eV": {"r²SCAN": 0.38, "PBEsol": 0.19, "RPBE": 0.24}, "easiest_direction_less_the_perfect_crystal_eV": {"r²SCAN": 1.2, "PBEsol": 0.9, "RPBE": 0.9}, "agreement": "The methods agree on the sign. In r²SCAN, PBEsol and RPBE the migration barrier is higher along the boundary. They span 0.30 eV, or 25% of the largest.", "with_the_segregation_energy_counted": {"about": "That difference plus the segregation energy is the change in the activation energy of the flux that this defect carries, while it's dilute and in equilibrium with the perfect crystal. A strongly bound one soon fills its sites, and then gains less. Another defect may carry more.", "easiest_direction_less_the_perfect_crystal_eV": {"r²SCAN": -1.24, "PBEsol": -1.25, "RPBE": -1.12}, "agreement": "The methods agree on the sign. In r²SCAN, PBEsol and RPBE that flux has a lower activation energy along the boundary. They span 0.13 eV, or 10% of the largest."}, "second_code": "On the same structures and the relaxations' k-points, r²SCAN gives the easiest route a migration barrier of 2.79 eV in our DFT code and 2.81 eV in VASP, 0% apart.", "log10_rates": {"about": "The common logarithm of (kT/h) exp(−E/kT), per second, with that migration barrier as E. The prefactor is assumed, and entropies and correlation are left out, so it may be off by a few powers of ten. It's for a defect that is already there.", "at_100_C": {"easiest direction": {"r²SCAN": -25.2, "PBEsol": -18.6, "RPBE": -17.8, "spread": 7.4}, "perfect crystal": {"r²SCAN": -9.0, "PBEsol": -6.4, "RPBE": -5.5, "spread": 3.5}}, "at_400_C": {"easiest direction": {"r²SCAN": -8.0, "PBEsol": -4.3, "RPBE": -3.8, "spread": 4.2}, "perfect crystal": {"r²SCAN": 1.0, "PBEsol": 2.4, "RPBE": 3.0, "spread": 2.0}}}}, "structures": {"of": "Sb in place of Si, with one Si vacancy, at the boundary, relaxed in r²SCAN", "cell_A": [[10.6311, 0.0, 0.0], [0.0, 8.4046, 0.0], [0.0, 0.0, 24.8159]], "boundary_at_z_A": 12.41, "symbols": "Co Co Co Co Co Co Co Co Co Co Si Si Si Si Si Si Si Si Si Si Si Si Si Si Si Si Si Si Si Si Co Co Co Co Co Co Co Co Co Co Co Co Co Co Co Co Co Co Co Co Co Co Co Co Co Co Co Co Co Co Co Co Co Co Co Co Co Co Co Co Co Co Co Co Co Co Co Co Si Si Si Si Si Si Si Si Si Si Si Si Si Si Si Si Si Si Si Si Si Si Si Si Si Si Si Si Si Si Si Si Si Si Si Si Si Si Si Si Si Si Si Si Si Si Si Si Si Si Si Si Si Si Si Si Si Si Si Si Si Si Si Si Si Si Si Si Si Si Si Si Si Si Si Si Si Si Si Si Si Si Si Si Si Si Si Si Si Si Si Si Si Si Sb", "lowest_form_A": [[2.72, 0.79, 0.03], [8.02, 0.85, 0.06], [5.47, 6.51, 1.22], [7.83, 4.4, 1.83], [2.63, 4.32, 1.97], [8.08, 4.06, 22.85], [5.45, 6.57, 23.54], [0.08, 6.29, 23.7], [10.61, 3.74, 24.37], [4.04, 4.79, 24.64], [3.66, 7.07, 0.01], [0.06, 6.96, 0.96], [9.3, 2.71, 1.14], [1.3, 2.67, 1.15], [3.94, 2.69, 1.15], [6.72, 2.5, 1.17], [1.42, 0.26, 1.95], [9.24, 0.24, 1.96], [4.04, 0.05, 1.97], [6.64, 0.03, 1.98], [1.36, 8.12, 22.98], [9.35, 8.11, 22.99], [9.25, 2.19, 23.51], [1.4, 2.17, 23.52], [6.73, 2.35, 23.58], [3.94, 2.54, 23.59], [6.38, 4.64, 24.62], [8.87, 5.31, 24.75], [1.8, 5.15, 24.79], [7.25, 7.15, 24.79], [5.31, 1.77, 2.72], [10.61, 1.85, 2.81], [2.66, 7.72, 3.63], [8.0, 7.72, 3.67], [10.6, 5.19, 4.43], [5.3, 5.14, 4.57], [7.94, 2.66, 5.32], [2.67, 2.64, 5.34], [10.62, 0.12, 6.19], [5.3, 0.14, 6.2], [2.64, 6.01, 7.03], [7.97, 6.04, 7.02], [0.0, 3.51, 7.78], [5.31, 3.49, 7.94], [2.6, 0.93, 8.74], [7.98, 0.96, 8.77], [-0.01, 6.94, 9.62], [5.3, 6.75, 9.61], [8.16, 4.39, 10.35], [2.5, 4.33, 10.43], [5.31, 1.76, 11.06], [10.63, 2.14, 11.29], [-0.04, 4.85, 11.74], [6.69, 3.56, 12.26], [7.89, 7.63, 12.46], [2.7, 7.59, 12.44], [5.26, 1.68, 13.63], [2.65, 4.08, 14.31], [8.04, 4.1, 14.37], [5.31, 6.6, 15.16], [0.01, 6.62, 15.18], [7.97, 0.72, 16.03], [2.63, 0.71, 16.07], [0.02, 3.23, 16.87], [5.32, 3.27, 16.93], [2.67, 5.77, 17.73], [7.97, 5.78, 17.74], [0.01, 8.28, 18.57], [5.32, 8.28, 18.6], [7.97, 2.4, 19.43], [2.66, 2.38, 19.42], [10.62, 4.88, 20.22], [5.31, 4.91, 20.32], [8.03, 7.48, 21.16], [2.67, 7.45, 21.17], [10.63, 1.37, 21.96], [5.32, 1.63, 22.03], [2.46, 4.04, 22.78], [9.26, 6.0, 2.77], [1.36, 5.99, 2.81], [3.98, 5.97, 2.88], [6.67, 6.0, 3.01], [9.23, 3.53, 3.61], [6.61, 3.48, 3.65], [1.34, 3.5, 3.66], [3.98, 3.47, 3.67], [1.31, 0.98, 4.5], [4.0, 0.97, 4.5], [6.62, 0.97, 4.51], [9.31, 1.0, 4.51], [1.32, 6.86, 5.32], [3.97, 6.86, 5.35], [9.3, 6.86, 5.34], [6.63, 6.87, 5.37], [1.32, 4.35, 6.12], [9.28, 4.35, 6.13], [3.97, 4.31, 6.22], [6.64, 4.32, 6.23], [9.28, 1.82, 7.01], [1.32, 1.8, 7.01], [3.97, 1.8, 7.06], [6.65, 1.81, 7.06], [1.3, 7.69, 7.86], [9.29, 7.72, 7.87], [3.98, 7.68, 7.91], [6.62, 7.69, 7.89], [9.34, 5.22, 8.64], [1.29, 5.2, 8.67], [6.7, 5.16, 8.69], [3.92, 5.14, 8.72], [9.32, 2.67, 9.46], [3.89, 2.64, 9.49], [1.3, 2.66, 9.46], [6.71, 2.75, 9.64], [3.92, 0.13, 10.47], [6.6, 0.04, 10.35], [9.3, 0.32, 10.56], [1.33, 0.31, 10.59], [1.49, 6.29, 11.1], [9.07, 6.32, 11.09], [3.91, 6.08, 11.17], [6.65, 5.85, 11.2], [1.44, 3.4, 12.52], [8.92, 3.34, 12.37], [7.07, 1.31, 12.38], [10.62, 1.42, 13.35], [1.27, 5.79, 13.51], [9.32, 5.78, 13.52], [6.69, 5.72, 13.58], [3.86, 5.97, 13.64], [9.18, 8.2, 14.34], [1.44, 8.22, 14.34], [6.58, 8.33, 14.39], [3.99, 8.39, 14.35], [1.35, 2.42, 15.21], [9.29, 2.43, 15.22], [6.64, 2.46, 15.22], [3.96, 2.42, 15.34], [1.34, 4.93, 16.05], [3.98, 4.92, 16.07], [9.3, 4.93, 16.06], [6.66, 4.93, 16.07], [9.31, 7.44, 16.89], [6.63, 7.44, 16.89], [4.01, 7.45, 16.9], [1.32, 7.43, 16.89], [9.3, 1.56, 17.73], [6.65, 1.57, 17.73], [1.33, 1.55, 17.75], [4.0, 1.56, 17.75], [9.29, 4.06, 18.54], [1.35, 4.07, 18.56], [6.65, 4.1, 18.6], [3.99, 4.09, 18.61], [1.34, 6.59, 19.43], [9.31, 6.6, 19.42], [6.66, 6.61, 19.46], [3.99, 6.6, 19.46], [9.3, 0.71, 20.22], [1.36, 0.68, 20.24], [6.64, 0.73, 20.28], [4.01, 0.73, 20.3], [1.28, 3.16, 21.06], [9.33, 3.18, 21.08], [3.93, 3.25, 21.11], [6.69, 3.25, 21.11], [1.32, 5.75, 21.85], [6.73, 5.72, 21.89], [9.33, 5.73, 21.91], [3.96, 5.67, 22.05], [6.66, 8.32, 22.75], [4.03, 8.32, 22.78], [4.16, 3.57, 12.3]], "top_of_the_easiest_route_A": [[2.72, 0.79, 0.03], [8.02, 0.85, 0.06], [5.47, 6.51, 1.22], [7.83, 4.4, 1.83], [2.63, 4.32, 1.97], [8.08, 4.06, 22.85], [5.45, 6.57, 23.54], [0.08, 6.29, 23.7], [10.61, 3.74, 24.37], [4.04, 4.79, 24.64], [3.66, 7.07, 0.01], [0.06, 6.96, 0.96], [9.3, 2.71, 1.14], [1.3, 2.67, 1.15], [3.94, 2.69, 1.15], [6.72, 2.5, 1.17], [1.42, 0.26, 1.95], [9.24, 0.24, 1.96], [4.04, 0.05, 1.97], [6.64, 0.03, 1.98], [1.36, 8.12, 22.98], [9.35, 8.11, 22.99], [9.25, 2.19, 23.51], [1.4, 2.17, 23.52], [6.73, 2.35, 23.58], [3.94, 2.54, 23.59], [6.38, 4.64, 24.62], [8.87, 5.31, 24.75], [1.8, 5.15, 24.79], [7.25, 7.15, 24.79], [5.32, 1.77, 2.72], [10.61, 1.85, 2.8], [2.66, 7.72, 3.63], [8.0, 7.72, 3.66], [10.6, 5.19, 4.43], [5.31, 5.14, 4.55], [7.95, 2.66, 5.31], [2.67, 2.65, 5.33], [10.62, 0.14, 6.16], [5.32, 0.15, 6.19], [2.66, 6.01, 7.01], [7.96, 6.04, 7.01], [0.02, 3.52, 7.8], [5.33, 3.51, 7.92], [2.62, 0.94, 8.71], [7.96, 0.98, 8.77], [-0.02, 7.01, 9.48], [5.31, 6.8, 9.63], [8.18, 4.34, 10.36], [2.58, 4.3, 10.43], [5.2, 1.86, 11.16], [10.59, 2.09, 11.29], [-0.09, 4.62, 12.0], [6.59, 3.66, 12.2], [7.96, 7.61, 12.31], [2.43, 7.38, 12.4], [5.21, 2.18, 13.66], [2.81, 4.08, 14.28], [8.02, 4.09, 14.36], [5.38, 6.62, 15.18], [-0.03, 6.58, 15.21], [7.82, 0.67, 16.03], [2.73, 0.72, 16.08], [0.01, 3.17, 16.8], [5.33, 3.34, 17.03], [2.66, 5.75, 17.74], [7.99, 5.74, 17.78], [0.0, 8.28, 18.51], [5.31, 8.26, 18.66], [7.98, 2.37, 19.42], [2.64, 2.37, 19.43], [10.62, 4.87, 20.21], [5.31, 4.91, 20.36], [8.05, 7.48, 21.16], [2.65, 7.44, 21.18], [10.63, 1.36, 21.96], [5.31, 1.63, 22.04], [2.45, 4.04, 22.78], [9.26, 6.0, 2.77], [1.36, 5.99, 2.81], [3.98, 5.97, 2.87], [6.68, 6.01, 3.0], [9.24, 3.53, 3.61], [6.62, 3.48, 3.65], [1.34, 3.51, 3.66], [3.99, 3.47, 3.66], [1.32, 0.99, 4.49], [4.0, 0.98, 4.49], [6.63, 0.98, 4.5], [9.31, 1.0, 4.5], [1.32, 6.86, 5.32], [3.98, 6.86, 5.33], [9.3, 6.87, 5.34], [6.64, 6.87, 5.36], [1.33, 4.36, 6.12], [9.29, 4.35, 6.14], [3.98, 4.31, 6.2], [6.64, 4.33, 6.21], [9.28, 1.83, 7.01], [1.33, 1.82, 7.0], [3.98, 1.82, 7.04], [6.65, 1.82, 7.05], [1.34, 7.7, 7.8], [9.25, 7.74, 7.82], [4.0, 7.68, 7.85], [6.63, 7.7, 7.9], [9.34, 5.22, 8.64], [1.31, 5.21, 8.66], [6.71, 5.16, 8.71], [3.95, 5.16, 8.71], [9.34, 2.66, 9.45], [3.92, 2.68, 9.48], [1.31, 2.65, 9.48], [6.66, 2.74, 9.68], [4.02, 0.13, 10.26], [6.63, 0.11, 10.43], [9.3, 0.26, 10.54], [1.26, 0.22, 10.5], [1.28, 6.1, 11.04], [9.24, 6.21, 11.05], [3.85, 6.08, 11.16], [6.7, 5.88, 11.17], [4.28, 3.95, 12.26], [1.7, 3.26, 12.41], [8.79, 3.17, 12.35], [10.58, 1.42, 13.38], [1.27, 5.69, 13.54], [9.29, 5.79, 13.53], [6.71, 5.74, 13.55], [3.87, 6.06, 13.63], [9.09, 8.17, 14.33], [1.41, 8.14, 14.39], [6.95, 9.7, 12.59], [5.18, 8.72, 14.78], [1.4, 2.41, 15.17], [9.22, 2.36, 15.2], [6.66, 2.53, 15.35], [3.95, 2.53, 15.48], [1.37, 4.89, 16.02], [4.03, 4.99, 16.08], [9.29, 4.89, 16.07], [6.68, 4.95, 16.09], [9.26, 7.43, 16.87], [6.63, 7.4, 17.0], [4.01, 7.43, 16.96], [1.36, 7.42, 16.87], [9.26, 1.52, 17.68], [6.6, 1.56, 17.79], [1.36, 1.53, 17.71], [4.03, 1.56, 17.82], [9.32, 4.02, 18.53], [1.33, 4.04, 18.53], [6.67, 4.1, 18.67], [3.96, 4.1, 18.67], [1.33, 6.59, 19.42], [9.32, 6.6, 19.42], [6.67, 6.59, 19.49], [3.97, 6.58, 19.49], [9.32, 0.7, 20.2], [1.34, 0.67, 20.23], [6.64, 0.72, 20.31], [3.99, 0.72, 20.32], [1.27, 3.15, 21.06], [9.33, 3.17, 21.08], [3.92, 3.25, 21.12], [6.7, 3.24, 21.12], [1.31, 5.74, 21.84], [6.75, 5.72, 21.91], [9.34, 5.72, 21.91], [3.94, 5.67, 22.07], [6.66, 8.32, 22.76], [4.02, 8.32, 22.78], [3.3, 1.16, 12.62]]}, "run_times": ["search for forms and paths on the learned potential PET-MAD, 2 runs (95 to 173 atoms): 30 to 13,231 s each on 16 vCPUs (AMD EPYC, AMD EPYC 9755).", "r²SCAN relaxations of forms, paths and saddles in our DFT code, 28 runs (95 to 173 atoms): 15 to 266 s each on one H100.", "force constants on the learned potential PET-MAD, from which DFT's optimiser starts, 24 runs (95 to 173 atoms): 63 to 347 s each on 8 vCPUs (AMD EPYC, AMD EPYC 9755, Intel Xeon).", "search for forms and paths on the learned potential PET-MAD, 16 runs (95 to 173 atoms): 2 to 1,304 s each on 8 vCPUs (AMD EPYC, AMD EPYC 9755, Intel Xeon).", "r²SCAN single point, with a search for lower electronic states, in our DFT code, 15 runs (173 atoms): 44 to 72 s each on one H100.", "PBEsol stresses of the perfect crystal, for its lattice, in our DFT code (3 atoms): 6 s on 16 vCPUs (AMD EPYC).", "PBEsol single point, with a search for lower electronic states, in our DFT code, 3 runs (173 atoms): 21 s each on one H100.", "RPBE stresses of the perfect crystal, for its lattice, in our DFT code (3 atoms): 6 s on 16 vCPUs (AMD EPYC).", "RPBE single point, with a search for lower electronic states, in our DFT code, 3 runs (173 atoms): 22 s each on one H100.", "r²SCAN single point, with a search for lower electronic states, in our DFT code (174 atoms): 42 s on one H200.", "PBEsol single point, with a search for lower electronic states, in our DFT code (174 atoms): 25 s on one H200.", "RPBE single point, with a search for lower electronic states, in our DFT code (174 atoms): 19 s on one H200.", "r²SCAN relaxations of forms, paths and saddles in our DFT code, 4 runs (95 atoms): 140 to 705 s each on 8 vCPUs (AMD EPYC, AMD EPYC 9755).", "r²SCAN single point, with a search for lower electronic states, in our DFT code, 7 runs (95 to 96 atoms): 340 to 838 s each on 8 vCPUs (AMD EPYC, AMD EPYC 9755).", "PBEsol single point, with a search for lower electronic states, in our DFT code, 4 runs (95 to 96 atoms): 149 to 341 s each on 8 vCPUs (AMD EPYC, AMD EPYC 9755).", "RPBE single point, with a search for lower electronic states, in our DFT code, 4 runs (95 to 96 atoms): 137 to 286 s each on 8 vCPUs (AMD EPYC, AMD EPYC 9755)."]}